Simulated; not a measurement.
{"formula": "La3Y13O24", "space_group": "C2", "property": "surface energy and band edges", "of": {"face": "(1 1 0)", "terminations": ["YO2, with Y2O2 at 0.30 Å beneath it as cut", "LaO, with Y2O4 at 0.18 Å beneath it as cut"]}, "method": {"name": "r²SCAN on a slab", "program": "dft"}, "notes": ["The cut breaks 11.0 Y–O (2.26 to 2.36 Å) and 3.7 La–O (2.36 to 2.49 Å) bonds per nm², for the two new faces together.", "The slab's two sides differ, so its energy and stress are their means, and any pair of numbers is in the order of the terminations.", "The slab is bare and stoichiometric. A learned potential (PET-OMat) chose its cut.", "The remaining notes are on the crystal's structure and ground state.", "The gap in r²SCAN is typically 20 to 30% too narrow, by our tests."], "caution": "Some of these results are doubtful; see the notes after them.", "values": {"mean_surface_energy_J_per_m2": null, "ionisation_energy_eV": null, "electron_affinity_eV": null}, "structure": {"cell": {"a": 15.157, "b": 10.759, "c": 10.746, "beta": 134.78}, "sites": [["La", "2a", 0, 0, 0], ["La", "4c", 0.2199, 0.5264, 0.9707], ["Y", "2a", 0, 0.4899, 0], ["Y", "2b", 0, 0.0599, 0.5], ["Y", "2b", 0, 0.5624, 0.5], ["Y", "4c", 0.0048, 0.7742, 0.2538], ["Y", "4c", 0.0065, 0.2806, 0.2618], ["Y", "4c", 0.2191, 0.0282, 0.4716], ["Y", "4c", 0.2476, 0.7792, 0.7123], ["Y", "4c", 0.2492, 0.2751, 0.7792], ["O", "4c", 0.0971, 0.406, 0.7005], ["O", "4c", 0.0968, 0.6467, 0.9926], ["O", "4c", 0.098, 0.9076, 0.4873], ["O", "4c", 0.1056, 0.153, 0.2232], ["O", "4c", 0.1229, 0.1422, 0.771], ["O", "4c", 0.1275, 0.9043, 0.9759], ["O", "4c", 0.1298, 0.636, 0.478], ["O", "4c", 0.131, 0.4204, 0.2822], ["O", "4c", 0.1329, 0.3649, 0.0162], ["O", "4c", 0.134, 0.6855, 0.7497], ["O", "4c", 0.1421, 0.1761, 0.5242], ["O", "4c", 0.1487, 0.8749, 0.2736]], "relaxed_in": "r²SCAN", "starting_structure": "a guess, made by putting other elements into another crystal's structure, and relaxing or resizing it with learned potentials", "slab": {"atoms": 120, "thickness_A": 22.8, "surface_cell": {"a": 9.29, "b": 9.33, "gamma": 70.5}}}, "ground_state": {"method": "r²SCAN", "program": "dft", "energy_above_hull_meV_per_atom": 17, "magnetic_order": "none"}, "notes_on_the_results": {"notes": ["As cut, the slab has an electric field inside, from a polar cut or from charge that passes between its sides, and it wasn't relaxed. Another termination of this face needn't have one. Such a field tilts a slab's levels, and makes its energy depend on its thickness. So its figures are unreliable, and none is given as a value."], "on_the_method": {"known_error": "None applies, since it gives no value."}}, "run_times": {"this_property": ["The learned potential PET-OMat, first guess at the structure, which DFT may not use (40 atoms): 9 s on 4 vCPUs (AMD EPYC).", "The learned potential PET-OMat, screening and relaxations of candidate slabs, 5 runs: from 70 s (at most 128 atoms, 1 face) to 5.0 min (at most 128 atoms, 12 faces) on 16 vCPUs (AMD EPYC), summing to 15 min.", "r²SCAN single point, 16 runs: from 19 s (40 atoms, 32 k-points) to 3.9 min (240 atoms, 4 k-points, cell with vacuum) on 16 vCPUs (AMD EPYC), summing to 23 min.", "r²SCAN relaxation in a fixed cell, 4 runs (4 k-points, cell with vacuum): from 27 s (80 atoms, 5 steps) to 6.5 min (240 atoms, 6 steps) on 16 vCPUs (AMD EPYC), summing to 11 min.", "r²SCAN single point with band energies, 2 runs (bands at 14 k-points, cell with vacuum): 3.3 min (120 atoms, 9 k-points) and 14 min (240 atoms, 4 k-points) on 16 vCPUs (AMD EPYC).", "r²SCAN single point with band energies, 2 runs (40 atoms, bands at 1 k-point): 24 s (2×2×2 k-mesh) and 36 s (16 k-points) on 4 vCPUs (AMD EPYC).", "HSE06 single point with band energies (40 atoms, 2×2×2 k-mesh, bands at 1 k-point): 91 s on 16 vCPUs (Intel Xeon).", "HSE06 single point, 2 runs (cell with vacuum): 2.1 min (80 atoms, 4 k-points) and 2.7 min (160 atoms, 1 k-point) on 16 vCPUs (AMD EPYC).", "Together these used 19 vCPU-hours.", "These runs were for 6 cuts of its faces together."]}}